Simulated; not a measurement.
{"material": "Pnma CaTiO₃(100) on Pm-3m BaZrO₃(110)", "family": "junctions of semiconductors and insulators", "design": {"substrate": "BaZrO3", "film": "CaTiO3", "fit": 1}, "method": "One abrupt interface between two stoichiometric slabs in vacuum, at 0 K, with the film strained to the substrate. Indices are on the axes of each space group's standard setting. Each crystal was relaxed beforehand in r²SCAN+rVV10 in VASP. The learned potential PET-MAD ranked its faces and endings, and with D3 chose the arrangement, and but for magnetic metals and some other magnets set the film's thinning and inner displacements and each slab's far face, which DFT holds as they are. r²SCAN+rVV10 in our DFT code (PAW, 480 eV, dipole correction) relaxed up to 6 Å on each side of the interface, and the same atoms of each slab alone, for up to three pairs of endings. The values are those of the pair with the highest work of separation less the cost of its two cuts, which is the potential's less what the bare slabs gain in DFT. Band edges are those of the unstrained bulk crystals in HSE06, plus any spin–orbit shift from r²SCAN in VASP, lined up by the atoms' potentials in each slab's middle, and followed to the interface along any field there.", "check_against_measurements": {"summary": "The valence offsets were compared with published measurements on 103 pairs, whatever face was measured, and the conduction offsets on 40, many of them derived from measured gaps. They were 0.91 and 0.93 eV off (root mean square). Half of the valence offsets were within 0.38 eV, but 19 missed by over 1 eV, and the worst by 3.9 eV. Sorted afterwards, those with a face that is said to be made neutral by a partly filled plane, or with a warning of a field, did no better than predicting no change, and those with a gap of over 6 eV were about 1.2 eV off. The work and the dipole are unchecked. About a fifth of the library was added after this comparison: most of its magnets, ordered alloys and semimetals, every crystal of over 24 atoms, and those with Pr, Nd or a noble gas.", "properties": {"valence offset": {"bar": "missed, with a mean error in a change of 0.92 eV, against a bar of 0.35 and 1.76 for predicting no change", "least_change_taken_as_resolved": "0.95 eV"}, "conduction offset": {"bar": "missed, with a mean error in a change of 0.70 eV, against a bar of 0.35 and 1.42 for predicting no change", "least_change_taken_as_resolved": "0.95 eV"}}}, "warnings": ["Nothing tests how far the two crystals would react in time, or whether this interface could be grown. Other faces, endings or oxygen contents can give very different values."], "caution": "Some of these results are doubtful; see the notes after them.", "substrate": {"formula": "BaZrO3", "space_group": "Pm-3m", "lattice_lengths_A": [4.195, 4.195, 4.195], "face": "(110)", "cells_in_the_ending": 1, "outer_planes_before_relaxing": "O, BaZrO at 1.5 Å, O₂ at 3.0 Å (the cut goes through a plane of O₂, and leaves it partly filled, with O)", "on_the_relaxed_bare_face": "each element's outermost atom lies at a depth of 0.0 Å for O, 1.0 Å for Ba and 1.1 Å for Zr", "hse06_gap_eV": 4.68, "r2scan_rvv10_gap_without_spin_orbit_coupling_eV": 3.74, "spin_orbit_coupling_included": true, "bare_ionisation_energy_eV": 7.01, "bare_electron_affinity_eV": 2.33}, "film": {"formula": "CaTiO3", "space_group": "Pnma", "lattice_lengths_A": [5.444, 7.62, 5.363], "face": "(100)", "cells_in_the_ending": 1, "outer_planes_before_relaxing": "O₂, CaTi₂O at 1.1 Å, CaO at 1.3 Å, O₂ at 2.3 Å", "on_the_relaxed_bare_face": "each element's outermost atom lies at a depth of 0.0 Å for O, 0.6 Å for Ca and 0.9 Å for Ti", "note": "The lattice lengths are the unstrained crystal's, and the bare levels the strained film's.", "hse06_gap_eV": 3.93, "r2scan_rvv10_gap_without_spin_orbit_coupling_eV": 2.82, "spin_orbit_coupling_included": false, "bare_ionisation_energy_eV": 7.61, "bare_electron_affinity_eV": 3.68}, "fit": "2 cells of CaTiO₃(100) on 3 of BaZrO₃(110), with [010] along [1-11], in 74.7 Å² and 245 atoms; the film is strained by −4.2% and −4.7% in the plane and +3.6% along its normal", "values": {"valence_offset_eV": 0.52, "conduction_offset_eV": -0.23, "work_of_separation_J_per_m2": 1.61, "shortest_distance_across_A": 1.92, "interface_dipole_eV": 1.12, "alignment": "straddling (type I), with the lower conduction edge in CaTiO₃ and the higher valence edge in CaTiO₃"}, "standard_errors": {}, "definitions": {"valence_offset_eV": "The film's valence edge less the substrate's.", "conduction_offset_eV": "The film's conduction edge less the substrate's.", "work_of_separation_J_per_m2": "The energy to part the interface into two relaxed slabs, with the film still strained.", "shortest_distance_across_A": "The shortest distance between an atom of the substrate and one of the film.", "interface_dipole_eV": "How far joining raises the film's levels against the substrate's, from where a common vacuum level puts them."}, "search": ["the learned potential PET-MAD, with D3's dispersion, relaxed 32 placings, and has a work of separation of 1.72 J/m² for this one", "BaZrO₃ ends, before relaxing and in one cell of its face, in O, BaZrO at 1.5 Å, O₂ at 3.0 Å (the cut goes through a plane of O₂, and leaves it partly filled, with O)", "CaTiO₃ ends, before relaxing and in one cell of its face, in O₂, CaTi₂O at 1.1 Å, CaO at 1.3 Å, O₂ at 2.3 Å"], "other_endings": [], "bonding": "shortest distance across 1.92 Å (Ti–O, the film's atom first); contacts within 1.17 times their covalent radii and 0.7 Å of both atoms' shortest: Ti–O 4.0 per nm² at 1.92–1.97 Å, O–Zr 2.7 per nm² at 2.06–2.10 Å, Ca–O 4.0 per nm² at 2.28–2.34 Å, O–Ba 5.4 per nm² at 2.53–2.65 Å", "structure": {"cell_A": [[4.195, 5.932, 0.0], [-8.389, 5.932, 0.0], [0.0, 0.0, 53.76]], "symbols": "O Ba Zr O O O Ba Zr O O O Ba Zr O O O Ba Zr O O O Ba Zr O O O Ba Zr O O O Ba Zr O O O Ba Zr O O O Ba Zr O O O Ba Zr O O O Ba Zr O O O Ba Zr O O O Ba Zr O O O Ba Zr O O O Ba Zr O O O Ba Zr O O O Ba Zr O O O Ba Zr O O O Ba Zr O O O Ba Zr O O O Ba Zr O O O O Ca O Ti Ti O Ca O O O O Ca O Ti Ti O Ca O O O O Ca O Ti Ti O Ca O O O O Ca O Ti Ti O Ca O O O O Ca O Ti Ti O Ca O O O O Ca O Ti Ti O Ca O O O O Ca O Ti Ti O Ca O O O O Ca O Ti Ti O Ca O O O O Ca O Ti Ti O Ca O O O O Ca O Ti Ti O Ca O O O O Ca O Ti Ti O Ca O O O O Ca O Ti Ti O Ca O O O O Ca O Ti Ti O Ca O O O O Ca O Ti Ti O Ca O O", "substrate_atoms": 105, "positions_from_the_learned_potential_A": [[-6.29, 4.79, 7.0], [-4.19, 5.99, 8.0], [-2.1, 9.12, 8.07], [-4.19, 8.73, 7.95], [-2.1, 7.27, 9.39], [-2.1, 10.19, 9.72], [-4.19, 8.91, 11.05], [-2.1, 5.97, 11.0], [-4.19, 5.91, 11.0], [-6.29, 4.45, 12.5], [-2.1, 7.42, 12.5], [-4.19, 5.93, 13.98], [-2.1, 8.9, 13.98], [-4.19, 8.9, 13.98], [-2.1, 7.42, 15.47], [-6.29, 4.45, 15.47], [-4.19, 8.9, 16.95], [-2.1, 5.93, 16.95], [-4.19, 5.93, 16.95], [-6.29, 4.45, 18.43], [-2.1, 7.42, 18.43], [-4.19, 5.93, 19.91], [-2.1, 8.9, 19.91], [-4.19, 8.9, 19.91], [-2.1, 7.42, 21.4], [-6.29, 4.45, 21.4], [-4.22, 8.91, 22.91], [-2.07, 5.97, 22.84], [-4.17, 5.91, 22.83], [-6.29, 4.47, 24.4], [-2.02, 7.36, 24.52], [-4.17, 6.01, 25.61], [-2.15, 9.01, 25.96], [-4.2, 8.82, 25.62], [-2.86, 10.49, 27.35], [2.1, 4.79, 7.0], [0.0, 0.05, 8.0], [2.1, 3.19, 8.07], [0.0, 2.8, 7.95], [-6.29, 7.27, 9.39], [2.1, 4.26, 9.72], [0.0, 2.97, 11.05], [-6.29, 5.97, 11.0], [-4.19, 11.85, 11.0], [2.1, 4.45, 12.5], [-6.29, 7.42, 12.5], [0.0, 0.0, 13.98], [2.1, 2.97, 13.98], [-0.0, 2.97, 13.98], [-6.29, 7.42, 15.47], [2.1, 4.45, 15.47], [-0.0, 2.97, 16.95], [-6.29, 5.93, 16.95], [0.0, 0.0, 16.95], [2.1, 4.45, 18.43], [-6.29, 7.42, 18.43], [0.0, 0.0, 19.91], [2.1, 2.97, 19.91], [-0.0, 2.97, 19.91], [-6.29, 7.42, 21.4], [2.1, 4.45, 21.4], [0.05, 2.97, 22.81], [-6.29, 5.93, 22.85], [4.18, 5.92, 22.84], [2.05, 4.45, 24.47], [-6.25, 7.39, 24.31], [-4.18, 11.85, 25.61], [-6.34, 8.75, 25.9], [-0.02, 2.67, 25.42], [1.16, 3.23, 27.77], [-2.09, 4.79, 7.0], [0.0, 5.99, 8.0], [-2.1, 3.19, 8.07], [0.0, 8.73, 7.95], [2.1, 7.27, 9.39], [-2.1, 4.26, 9.72], [-4.19, 2.97, 11.05], [2.1, 5.97, 11.0], [0.0, 5.91, 11.0], [-2.1, 4.45, 12.5], [-2.1, 1.48, 12.5], [-0.0, 5.93, 13.98], [-2.1, 2.97, 13.98], [-4.19, 2.97, 13.98], [-2.1, 1.48, 15.47], [-2.1, 4.45, 15.47], [-4.19, 2.97, 16.95], [2.1, 5.93, 16.95], [-0.0, 5.93, 16.95], [-2.1, 4.45, 18.43], [-2.1, 1.48, 18.43], [-0.0, 5.93, 19.91], [-2.1, 2.97, 19.91], [-4.19, 2.97, 19.91], [-2.1, 1.48, 21.4], [-2.1, 4.45, 21.4], [-0.06, 8.9, 22.87], [2.06, 5.91, 22.88], [-0.0, 5.93, 22.78], [-1.96, 4.49, 24.33], [1.91, 7.26, 24.48], [-0.06, 5.87, 25.9], [-2.1, 3.03, 25.62], [-4.15, 3.17, 25.65], [-1.61, 3.76, 27.38], [-0.71, 3.81, 46.76], [1.53, 6.98, 46.76], [1.22, 4.82, 46.17], [-7.62, 6.62, 46.25], [-3.92, 10.77, 45.85], [-6.1, 7.69, 45.85], [-1.05, 6.43, 46.2], [-0.93, 1.89, 45.51], [1.07, 3.06, 44.62], [2.84, 5.55, 44.62], [-1.38, 4.1, 44.19], [1.03, 7.51, 44.19], [-5.26, 9.4, 43.37], [-0.66, 1.7, 43.14], [2.19, 6.33, 43.03], [0.12, 3.4, 43.03], [0.71, 5.18, 42.87], [-3.0, 3.36, 42.66], [1.49, 2.81, 41.84], [3.2, 5.23, 41.84], [-0.99, 3.76, 41.38], [1.48, 7.25, 41.38], [1.16, 4.86, 40.53], [-7.65, 6.65, 40.34], [-4.14, 10.84, 40.2], [-6.24, 7.87, 40.2], [-0.63, 6.13, 40.06], [-1.06, 1.98, 39.87], [1.09, 3.08, 39.03], [2.82, 5.52, 39.02], [-1.38, 4.04, 38.56], [1.09, 7.53, 38.55], [-5.25, 9.4, 37.71], [-0.63, 1.68, 37.52], [2.15, 6.39, 37.38], [0.05, 3.42, 37.38], [0.74, 5.16, 37.24], [-3.03, 3.38, 37.05], [1.48, 2.81, 36.2], [3.21, 5.25, 36.21], [-0.99, 3.76, 35.74], [1.48, 7.25, 35.74], [1.16, 4.86, 34.89], [-7.65, 6.65, 34.7], [-4.14, 10.84, 34.56], [-6.24, 7.87, 34.56], [-0.63, 6.13, 34.42], [-1.06, 1.98, 34.23], [1.1, 3.07, 33.4], [2.82, 5.52, 33.4], [-1.37, 4.04, 32.95], [1.09, 7.53, 32.93], [-5.27, 9.37, 32.06], [-0.65, 1.7, 31.88], [2.18, 6.36, 31.77], [0.06, 3.44, 31.73], [0.73, 5.19, 31.64], [-2.98, 3.38, 31.44], [1.46, 2.82, 30.58], [3.24, 5.27, 30.62], [-0.99, 3.8, 30.17], [1.45, 7.21, 30.07], [1.26, 4.88, 29.34], [-7.59, 6.65, 29.12], [-4.13, 10.86, 28.79], [-6.24, 7.93, 28.83], [-0.48, 6.02, 28.53], [-0.96, 2.02, 28.81], [-5.85, 7.13, 27.16], [2.88, 5.74, 27.82], [-4.9, 6.78, 46.76], [-2.67, 9.94, 46.76], [-2.97, 7.79, 46.17], [-3.42, 3.66, 46.25], [0.28, 7.8, 45.85], [-1.9, 4.72, 45.85], [-5.25, 9.39, 46.2], [-5.13, 4.86, 45.51], [-3.13, 6.02, 44.62], [-1.36, 8.52, 44.62], [-5.58, 7.07, 44.19], [-3.17, 10.48, 44.19], [-1.07, 6.44, 43.37], [-4.85, 4.66, 43.14], [-2.0, 9.3, 43.03], [-4.08, 6.37, 43.03], [-3.48, 8.14, 42.87], [-7.2, 6.32, 42.66], [-2.7, 5.78, 41.84], [-0.99, 8.2, 41.84], [-5.18, 6.73, 41.38], [-2.71, 10.22, 41.38], [-3.03, 7.83, 40.53], [-3.46, 3.68, 40.34], [0.05, 7.87, 40.2], [-2.05, 4.91, 40.2], [-4.83, 9.09, 40.06], [-5.25, 4.95, 39.87], [-3.1, 6.05, 39.03], [-1.37, 8.48, 39.02], [-5.57, 7.0, 38.56], [-3.1, 10.49, 38.55], [-1.06, 6.43, 37.71], [-4.82, 4.65, 37.52], [-2.04, 9.36, 37.38], [-4.14, 6.39, 37.38], [-3.46, 8.13, 37.24], [-7.23, 6.34, 37.05], [-2.72, 5.77, 36.2], [-0.99, 8.21, 36.21], [-5.18, 6.73, 35.74], [-2.71, 10.22, 35.74], [-3.03, 7.83, 34.89], [-3.46, 3.68, 34.7], [0.05, 7.87, 34.56], [-2.05, 4.91, 34.56], [-4.83, 9.09, 34.42], [-5.25, 4.95, 34.23], [-3.11, 6.04, 33.41], [-1.39, 8.5, 33.41], [-5.58, 6.98, 32.92], [-3.11, 10.52, 32.92], [-1.08, 6.41, 32.15], [-4.8, 4.61, 31.88], [-2.12, 9.41, 31.78], [-4.15, 6.36, 31.73], [-3.45, 8.12, 31.66], [-7.23, 6.38, 31.38], [-2.7, 5.75, 30.59], [-1.06, 8.1, 30.6], [-5.15, 6.77, 30.11], [-2.68, 10.21, 30.16], [-3.11, 7.83, 29.32], [-3.51, 3.57, 29.11], [-0.11, 7.84, 29.12], [-2.07, 4.94, 28.86], [-4.81, 9.15, 28.83], [-5.24, 4.97, 28.72], [-3.22, 5.99, 27.95], [-1.4, 8.32, 27.76]], "relaxed_positions_A": [[-6.29, 4.79, 7.0], [-4.19, 5.99, 8.0], [-2.1, 9.12, 8.07], [-4.19, 8.73, 7.95], [-2.1, 7.27, 9.39], [-2.1, 10.19, 9.72], [-4.19, 8.91, 11.05], [-2.1, 5.97, 11.0], [-4.19, 5.91, 11.0], [-6.29, 4.45, 12.5], [-2.1, 7.42, 12.5], [-4.19, 5.93, 13.98], [-2.1, 8.9, 13.98], [-4.19, 8.9, 13.98], [-2.1, 7.42, 15.47], [-6.29, 4.45, 15.47], [-4.19, 8.9, 16.95], [-2.1, 5.93, 16.95], [-4.19, 5.93, 16.95], [-6.29, 4.45, 18.43], [-2.1, 7.42, 18.43], [-4.19, 5.93, 19.91], [-2.1, 8.9, 19.91], [-4.19, 8.9, 19.91], [-2.1, 7.42, 21.4], [-6.29, 4.45, 21.4], [-4.22, 8.91, 22.93], [-2.07, 5.97, 22.85], [-4.17, 5.91, 22.82], [-6.28, 4.48, 24.39], [-2.03, 7.35, 24.51], [-4.17, 6.01, 25.61], [-2.15, 9.01, 25.97], [-4.2, 8.82, 25.62], [-2.86, 10.49, 27.34], [2.1, 4.79, 7.0], [0.0, 0.05, 8.0], [2.1, 3.19, 8.07], [0.0, 2.8, 7.95], [-6.29, 7.27, 9.39], [2.1, 4.26, 9.72], [0.0, 2.97, 11.05], [-6.29, 5.97, 11.0], [-4.19, 11.85, 11.0], [2.1, 4.45, 12.5], [-6.29, 7.42, 12.5], [0.0, 0.0, 13.98], [2.1, 2.97, 13.98], [0.0, 2.97, 13.98], [-6.29, 7.42, 15.47], [2.1, 4.45, 15.47], [0.0, 2.97, 16.95], [-6.29, 5.93, 16.95], [0.0, 0.0, 16.95], [2.1, 4.45, 18.43], [-6.29, 7.42, 18.43], [0.0, 0.0, 19.91], [2.1, 2.97, 19.91], [0.0, 2.97, 19.91], [-6.29, 7.42, 21.4], [2.1, 4.45, 21.4], [0.06, 2.97, 22.82], [-6.29, 5.93, 22.86], [4.18, 5.93, 22.83], [2.05, 4.45, 24.47], [-6.25, 7.39, 24.31], [-4.18, 11.85, 25.61], [-6.34, 8.75, 25.91], [-0.02, 2.68, 25.42], [1.16, 3.24, 27.77], [-2.09, 4.79, 7.0], [0.0, 5.99, 8.0], [-2.1, 3.19, 8.07], [0.0, 8.73, 7.95], [2.1, 7.27, 9.39], [-2.1, 4.26, 9.72], [-4.19, 2.97, 11.05], [2.1, 5.97, 11.0], [0.0, 5.91, 11.0], [-2.1, 4.45, 12.5], [-2.1, 1.48, 12.5], [0.0, 5.93, 13.98], [-2.1, 2.97, 13.98], [-4.19, 2.97, 13.98], [-2.1, 1.48, 15.47], [-2.1, 4.45, 15.47], [-4.19, 2.97, 16.95], [2.1, 5.93, 16.95], [0.0, 5.93, 16.95], [-2.1, 4.45, 18.43], [-2.1, 1.48, 18.43], [0.0, 5.93, 19.91], [-2.1, 2.97, 19.91], [-4.19, 2.97, 19.91], [-2.1, 1.48, 21.4], [-2.1, 4.45, 21.4], [-0.06, 8.9, 22.88], [2.06, 5.91, 22.89], [-0.0, 5.93, 22.76], [-1.96, 4.5, 24.34], [1.91, 7.26, 24.48], [-0.06, 5.86, 25.92], [-2.11, 3.02, 25.62], [-4.15, 3.17, 25.64], [-1.62, 3.75, 27.39], [-0.71, 3.81, 46.77], [1.53, 6.98, 46.77], [1.22, 4.82, 46.18], [-7.62, 6.62, 46.27], [-3.92, 10.77, 45.87], [-6.1, 7.69, 45.87], [-1.05, 6.43, 46.22], [-0.93, 1.9, 45.53], [1.07, 3.06, 44.63], [2.83, 5.55, 44.63], [-1.38, 4.1, 44.21], [1.03, 7.51, 44.21], [-5.26, 9.4, 43.39], [-0.66, 1.7, 43.16], [2.19, 6.33, 43.05], [0.12, 3.4, 43.05], [0.71, 5.18, 42.89], [-3.0, 3.36, 42.67], [1.49, 2.81, 41.86], [3.2, 5.23, 41.86], [-0.99, 3.76, 41.39], [1.48, 7.26, 41.39], [1.16, 4.86, 40.54], [-7.65, 6.65, 40.36], [-4.14, 10.84, 40.22], [-6.24, 7.87, 40.22], [-0.63, 6.13, 40.08], [-1.06, 1.98, 39.89], [1.09, 3.08, 39.04], [2.82, 5.52, 39.04], [-1.38, 4.04, 38.57], [1.09, 7.53, 38.57], [-5.25, 9.4, 37.73], [-0.63, 1.68, 37.54], [2.15, 6.39, 37.39], [0.05, 3.42, 37.4], [0.74, 5.16, 37.26], [-3.03, 3.38, 37.07], [1.48, 2.81, 36.22], [3.21, 5.25, 36.22], [-0.99, 3.76, 35.75], [1.48, 7.26, 35.75], [1.16, 4.86, 34.91], [-7.65, 6.65, 34.72], [-4.14, 10.84, 34.58], [-6.24, 7.87, 34.58], [-0.63, 6.13, 34.44], [-1.06, 1.98, 34.25], [1.1, 3.08, 33.41], [2.82, 5.52, 33.41], [-1.37, 4.04, 32.96], [1.09, 7.54, 32.94], [-5.27, 9.38, 32.08], [-0.65, 1.7, 31.89], [2.18, 6.36, 31.78], [0.05, 3.44, 31.75], [0.73, 5.18, 31.65], [-2.98, 3.38, 31.45], [1.46, 2.82, 30.58], [3.24, 5.27, 30.62], [-1.0, 3.81, 30.17], [1.45, 7.22, 30.07], [1.26, 4.88, 29.35], [-7.58, 6.64, 29.11], [-4.13, 10.85, 28.8], [-6.23, 7.93, 28.84], [-0.48, 6.02, 28.54], [-0.95, 2.02, 28.82], [-5.86, 7.13, 27.15], [2.87, 5.75, 27.82], [-4.9, 6.78, 46.77], [-2.67, 9.94, 46.77], [-2.97, 7.79, 46.18], [-3.42, 3.66, 46.27], [0.28, 7.8, 45.87], [-1.9, 4.72, 45.87], [-5.25, 9.4, 46.22], [-5.13, 4.86, 45.53], [-3.13, 6.02, 44.63], [-1.36, 8.52, 44.63], [-5.58, 7.07, 44.21], [-3.17, 10.48, 44.21], [-1.07, 6.44, 43.39], [-4.85, 4.66, 43.16], [-2.0, 9.3, 43.05], [-4.08, 6.37, 43.05], [-3.48, 8.14, 42.89], [-7.2, 6.32, 42.67], [-2.7, 5.78, 41.86], [-0.99, 8.2, 41.86], [-5.18, 6.73, 41.39], [-2.71, 10.22, 41.39], [-3.03, 7.83, 40.54], [-3.46, 3.68, 40.36], [0.05, 7.87, 40.22], [-2.05, 4.91, 40.22], [-4.83, 9.1, 40.08], [-5.25, 4.95, 39.89], [-3.1, 6.05, 39.04], [-1.37, 8.48, 39.04], [-5.57, 7.0, 38.57], [-3.1, 10.5, 38.57], [-1.06, 6.43, 37.73], [-4.83, 4.65, 37.54], [-2.05, 9.36, 37.39], [-4.14, 6.39, 37.4], [-3.46, 8.13, 37.26], [-7.23, 6.34, 37.07], [-2.72, 5.77, 36.22], [-0.99, 8.21, 36.22], [-5.18, 6.73, 35.75], [-2.71, 10.22, 35.75], [-3.03, 7.83, 34.91], [-3.46, 3.68, 34.72], [0.05, 7.87, 34.58], [-2.05, 4.91, 34.58], [-4.83, 9.1, 34.44], [-5.25, 4.95, 34.25], [-3.11, 6.04, 33.42], [-1.39, 8.5, 33.42], [-5.58, 6.98, 32.93], [-3.1, 10.53, 32.93], [-1.08, 6.41, 32.16], [-4.81, 4.61, 31.88], [-2.12, 9.41, 31.8], [-4.15, 6.37, 31.75], [-3.46, 8.12, 31.67], [-7.23, 6.38, 31.38], [-2.69, 5.75, 30.6], [-1.06, 8.09, 30.62], [-5.15, 6.78, 30.11], [-2.69, 10.2, 30.16], [-3.11, 7.83, 29.33], [-3.5, 3.57, 29.11], [-0.11, 7.83, 29.14], [-2.07, 4.94, 28.87], [-4.81, 9.14, 28.81], [-5.24, 4.97, 28.73], [-3.22, 6.0, 27.95], [-1.39, 8.32, 27.76]], "largest_force_eV_per_A": 0.077}, "notes_on_the_results": {"warnings": ["BaZrO₃'s bare levels, and so the dipole, are those of its partly filled plane, and may be far from a real surface's. So may the line-up, where the crystals hardly bond.", "The slab of CaTiO₃ carries a field, by which its levels are put 0.18 eV lower at the interface than in its middle. The values are less sure for that.", "In the slab of CaTiO₃, the elements' potentials have shifted from the bulk's by amounts that differ by 0.58 eV, and their mean places its edges.", "The joined cell has rearranged, moving an atom of O in BaZrO₃ by 1.6 Å and an atom of O in CaTiO₃ by 2.4 Å, and another search could end elsewhere."]}, "run_times": ["structure search with the learned potential PET-MAD and D3 (245 atoms): 566 s on 16 vCPUs (Intel Xeon).", "r²SCAN+rVV10 potentials and edges of a bulk crystal in our DFT code, 2 runs (5 to 20 atoms): 5 to 10 s each on 16 vCPUs (AMD EPYC).", "HSE06 band edges of a bulk crystal in our DFT code (5 atoms): 5 s on 16 vCPUs (AMD EPYC).", "HSE06 band edges of a bulk crystal in our DFT code (20 atoms): 12 s on 60 vCPUs (AMD EPYC).", "r²SCAN+rVV10 relaxation of a slab in our DFT code, 3 runs (105 to 245 atoms): 93 to 561 s each on 16 vCPUs (Intel Xeon).", "r²SCAN+rVV10 single point of a slab in our DFT code, 3 runs (105 to 245 atoms): 68 to 436 s each on 16 vCPUs (Intel Xeon)."]}